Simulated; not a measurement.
{"formula": "Y2MoSiO8", "space_group": "I-4", "property": "effective masses", "method": {"name": "r²SCAN without spin–orbit coupling or phonons, as the bare bands' conductivity masses, averaged over each edge's carriers at 300 K", "program": "The DFT code and BoltzTraP2 26.3.1"}, "notes": ["A carrier's mass is the harmonic mean over directions.", "The distance to the next band is the least at one k-point, among the states within 0.1 eV of the edge.", "Values are capped at 50 mₑ. A heavier mass is only rough, and the interpolation's noise can make it far too light.", "Coordinates of k are in the reciprocal axes of the conventional cell.", "The remaining notes are on the crystal's structure and ground state.", "The gap in r²SCAN is typically 20 to 30% too narrow, by our tests."], "caution": "Some of these results are doubtful; see the notes after them.", "structure": {"cell": {"a": 5.032, "c": 11.001}, "sites": [["Y", "2a", 0, 0, 0], ["Y", "2c", 0, 0.5, 0.25], ["Mo", "2b", 0, 0, 0.5], ["Si", "2d", 0, 0.5, 0.75], ["O", "8g", 0.1493, 0.2674, 0.4195], ["O", "8g", 0.1564, 0.7283, 0.8323]], "relaxed_in": "r²SCAN", "starting_structure": "a guess, made by putting other elements into another crystal's structure, and relaxing or resizing it with learned potentials"}, "values": {"electron_mass_mₑ": 3.4, "electron_masses_by_direction_mₑ": {"in the ab plane": 2.3, "along c": "over 50"}, "electron_density_of_states_mass_mₑ": 6.0, "effective_density_of_conduction_states_at_300_K_per_cm3": 3.7e+20, "conduction_bottom_at": "zone-boundary point k = (0.5, 0.5, 0)", "distance_to_the_next_conduction_band_eV": 0.73, "hole_mass_mₑ": 7.0, "hole_masses_by_direction_mₑ": {"in the ab plane": 7.3, "along c": 6.4}, "hole_density_of_states_mass_mₑ": 18, "effective_density_of_valence_states_at_300_K_per_cm3": 1.9e+21, "valence_top_at": "near k = (0.14, 0.36, 1)", "distance_to_the_next_valence_band_eV": 0.0}, "ground_state": {"method": "r²SCAN", "program": "dft", "energy_above_hull_meV_per_atom": 0, "magnetic_order": "none"}, "notes_on_the_results": {"notes": ["Electrons, whose edge lies at the zone-boundary point k = (0.5, 0.5, 0): 2.30 mₑ in the ab plane and 120 along c, with a harmonic mean of 3.41. Their density-of-states mass, with all bands and valleys, is 6.04 mₑ. At the edge's own wavevector, the next band lies 1.02 eV higher. Among the states within 0.1 eV of the edge, that vertical distance falls to about 0.73 eV."], "on_the_method": {"known_error": "We have no test on bands as narrow as its electrons' and holes', whose masses depend strongly on the functional, and whose real carriers often hop as small polarons."}}, "run_times": {"this_property": ["r²SCAN single point with band energies, 3 runs (12 atoms, 75 k-points): from 6 s (bands at 1 k-point) to 16 s (bands at 67 k-points) on 4 vCPUs (AMD EPYC), summing to 35 s.", "r²SCAN single point with band energies, 3 runs (12 atoms, 75 k-points): from 14 s to 20 s (both of those: bands at 320 k-points) on 16 vCPUs, summing to 51 s.", "BoltzTraP2, band interpolation and Boltzmann transport (12 atoms, 7 bands, 401 irreducible k-points): 8 s on 4 vCPUs (AMD EPYC).", "Together these used 16 vCPU-minutes."]}}